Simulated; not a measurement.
{"material": "P-4m2 InGaSb₂(100) [zincblende (110)] on F-43m ZnSe(110)", "family": "junctions of semiconductors and insulators", "design": {"substrate": "ZnSe", "film": "InGaSb2", "fit": 1}, "method": "One abrupt interface between two stoichiometric slabs in vacuum, at 0 K, with the film strained to the substrate. Indices are on the axes of each space group's standard setting. Each crystal was relaxed beforehand in r²SCAN+rVV10 in VASP. The learned potential PET-MAD ranked its faces and endings, and with D3 chose the arrangement, and but for magnetic metals and some other magnets set the film's thinning and inner displacements and each slab's far face, which DFT holds as they are. r²SCAN+rVV10 in our DFT code (PAW, 480 eV, dipole correction) relaxed up to 6 Å on each side of the interface, and the same atoms of each slab alone, for up to three pairs of endings. The values are those of the pair with the highest work of separation less the cost of its two cuts, which is the potential's less what the bare slabs gain in DFT. Band edges are those of the unstrained bulk crystals in HSE06, plus any spin–orbit shift from r²SCAN in VASP, lined up by the atoms' potentials in each slab's middle, and followed to the interface along any field there.", "check_against_measurements": {"summary": "The valence offsets were compared with published measurements on 103 pairs, whatever face was measured, and the conduction offsets on 40, many of them derived from measured gaps. They were 0.91 and 0.93 eV off (root mean square). Half of the valence offsets were within 0.38 eV, but 19 missed by over 1 eV, and the worst by 3.9 eV. Sorted afterwards, those with a face that is said to be made neutral by a partly filled plane, or with a warning of a field, did no better than predicting no change, and those with a gap of over 6 eV were about 1.2 eV off. The work and the dipole are unchecked. About a fifth of the library was added after this comparison: most of its magnets, ordered alloys and semimetals, every crystal of over 24 atoms, and those with Pr, Nd or a noble gas.", "properties": {"valence offset": {"bar": "missed, with a mean error in a change of 0.92 eV, against a bar of 0.35 and 1.76 for predicting no change", "least_change_taken_as_resolved": "0.95 eV"}, "conduction offset": {"bar": "missed, with a mean error in a change of 0.70 eV, against a bar of 0.35 and 1.42 for predicting no change", "least_change_taken_as_resolved": "0.95 eV"}}}, "known_limit": "Our DFT code often warns that a k-mesh, which is shifted off Γ, lacks the crystal's symmetry. For 107 bulk crystals with that warning, the HSE06 gaps were within 0.1 eV of VASP's. Its effect on the slabs is untested.", "warnings": ["Under this face, InGaSb₂'s ordered cell has planes with unlike shares of In and Ga, where a random alloy's are alike. So its bare levels and the values belong to this ordering and ending, and needn't be the alloy's.", "InGaSb₂ is a small ordered cell, which stands for a crystal whose mixed atoms are usually disordered. Its gap and band edges may differ from a random one's by a few tenths of an eV.", "Nothing tests how far the two crystals would react in time, or whether this interface could be grown. Other faces, endings or oxygen contents can give very different values."], "caution": "Some of these results are doubtful; see the notes after them.", "substrate": {"formula": "ZnSe", "space_group": "F-43m", "lattice_lengths_A": [5.645, 5.645, 5.645], "face": "(110)", "cells_in_the_ending": 1, "outer_planes_before_relaxing": "ZnSe, ZnSe at 2.0 Å", "on_the_relaxed_bare_face": "each element's outermost atom lies at a depth of 0.0 Å for Se and 0.6 Å for Zn", "hse06_gap_eV": 2.34, "r2scan_rvv10_gap_without_spin_orbit_coupling_eV": 1.87, "spin_orbit_coupling_included": true, "bare_ionisation_energy_eV": 6.18, "bare_electron_affinity_eV": 3.84}, "film": {"formula": "InGaSb2", "space_group": "P-4m2", "lattice_lengths_A": [4.445, 4.445, 6.388], "face": "(100)", "cells_in_the_ending": 1, "outer_planes_before_relaxing": "InSb, GaSb at 2.2 Å", "on_the_relaxed_bare_face": "each element's outermost atom lies at a depth of 0.0 Å for Sb, 0.7 Å for In and 2.3 Å for Ga", "note": "The lattice lengths are the unstrained crystal's, and the bare levels the strained film's.", "hse06_gap_eV": 0.11, "r2scan_rvv10_gap_without_spin_orbit_coupling_eV": 0.06, "spin_orbit_coupling_included": true, "bare_ionisation_energy_eV": 4.53, "bare_electron_affinity_eV": 4.42}, "fit": "3 cells of InGaSb₂(100) on 4 of ZnSe(110), with [011] along [1-10], in 90.1 Å² and 140 atoms; the film is strained by +3.7% and +2.0% in the plane and −1.5% along its normal", "values": {"valence_offset_eV": 1.32, "conduction_offset_eV": -0.91, "work_of_separation_J_per_m2": 0.37, "shortest_distance_across_A": 2.58, "interface_dipole_eV": -0.33, "alignment": "straddling (type I), with the lower conduction edge in InGaSb₂ and the higher valence edge in InGaSb₂"}, "standard_errors": {"work_of_separation_J_per_m2": 0.01, "valence_offset_eV": 0.08, "conduction_offset_eV": 0.08, "interface_dipole_eV": 0.02, "shortest_distance_across_A": 0.08}, "definitions": {"valence_offset_eV": "The film's valence edge less the substrate's.", "conduction_offset_eV": "The film's conduction edge less the substrate's.", "work_of_separation_J_per_m2": "The energy to part the interface into two relaxed slabs, with the film still strained.", "shortest_distance_across_A": "The shortest distance between an atom of the substrate and one of the film.", "interface_dipole_eV": "How far joining raises the film's levels against the substrate's, from where a common vacuum level puts them.", "standard_errors": "Rough allowances for tied endings, a field in a slab, charge in r²SCAN's bands or a semimetal's gap on the k-mesh. They aren't statistical, and leave out the method's own error."}, "search": ["the learned potential PET-MAD, with D3's dispersion, relaxed 32 placings of 2 pairs of endings, and has a work of separation of 0.36 J/m² for this one", "ZnSe ends, before relaxing and in one cell of its face, in ZnSe, ZnSe at 2.0 Å", "InGaSb₂ ends, before relaxing and in one cell of its face, in InSb, GaSb at 2.2 Å", "InGaSb₂'s indices are on its ordered cell's axes, and its (100) is the (110) face of its parent zincblende"], "other_endings": ["in the same DFT with InGaSb₂ ending in GaSb, InSb at 2.2 Å, which ranks 0.01 J/m² behind: valence offset +1.16 eV, conduction offset −1.07 eV, dipole −0.36 eV and work of separation 0.35 J/m², with a bare ionisation energy of 4.65 eV for InGaSb₂ and Ga–Zn nearest across (its joined cell's furthest atom, of Se, moved 0.60 Å)", "another pair of endings ties with the first, in this ranking or in the potential's alone, so its values could have come first"], "bonding": "shortest distance across 2.58 Å (In–Zn, the film's atom first); contacts within 1.17 times their covalent radii and 0.7 Å of both atoms' shortest: In–Zn 1.1 per nm² at 2.58 Å, Sb–Zn 2.2 per nm² at 2.65 Å, Sb–Se 1.1 per nm² at 2.69 Å, In–Se 1.1 per nm² at 2.70 Å", "structure": {"cell_A": [[7.983, 0.0, 0.0], [0.0, 11.289, 0.0], [0.0, 0.0, 53.76]], "symbols": "Zn Se Zn Se Zn Se Zn Se Zn Se Zn Se Zn Se Zn Se Zn Se Zn Se Zn Se Zn Se Zn Se Zn Se Zn Se Zn Se Zn Se Zn Se Zn Se Zn Se Zn Se Zn Se Zn Se Zn Se Zn Se Zn Se Zn Se Zn Se Zn Se Zn Se Zn Se Zn Se Zn Se Zn Se Zn Se Zn Se Zn Se Zn Se Zn Se Zn Se Ga Sb In Sb Ga Sb In Sb Ga Sb In Sb Ga Sb In Sb Ga Sb In Sb Ga Sb In Sb Ga Sb In Sb Ga Sb In Sb Ga Sb In Sb Ga Sb In Sb Ga Sb In Sb Ga Sb In Sb Ga Sb In Sb Ga Sb In Sb Ga Sb In Sb", "substrate_atoms": 80, "positions_from_the_learned_potential_A": [[1.99, 3.24, 7.35], [3.99, 4.36, 6.71], [0.0, 11.28, 8.78], [2.0, 1.41, 8.88], [2.0, 2.83, 10.88], [0.0, 4.25, 10.84], [0.0, 0.0, 12.85], [2.0, 1.41, 12.85], [2.0, 2.82, 14.85], [0.0, 4.23, 14.85], [0.0, 0.0, 16.84], [2.0, 1.41, 16.84], [2.0, 2.82, 18.84], [0.0, 4.23, 18.84], [7.95, 0.05, 20.78], [1.99, 1.41, 20.85], [1.93, 2.73, 22.9], [0.03, 4.26, 22.95], [7.9, 11.07, 24.77], [1.92, 1.27, 24.89], [1.99, 8.88, 7.35], [3.99, 10.0, 6.71], [0.0, 5.63, 8.78], [2.0, 7.05, 8.88], [2.0, 8.48, 10.88], [0.0, 9.9, 10.84], [0.0, 5.64, 12.85], [2.0, 7.06, 12.85], [2.0, 8.47, 14.85], [0.0, 9.88, 14.85], [0.0, 5.64, 16.84], [2.0, 7.06, 16.84], [2.0, 8.47, 18.84], [0.0, 9.88, 18.84], [7.97, 5.6, 20.87], [1.99, 7.02, 20.77], [2.03, 8.6, 22.61], [7.94, 9.86, 22.69], [0.15, 5.83, 24.86], [2.04, 7.38, 24.63], [5.98, 3.24, 7.35], [7.98, 4.36, 6.71], [3.99, 11.28, 8.78], [5.99, 1.41, 8.88], [5.99, 2.83, 10.88], [3.99, 4.25, 10.84], [3.99, 0.0, 12.85], [5.99, 1.41, 12.85], [5.99, 2.82, 14.85], [3.99, 4.23, 14.85], [3.99, 0.0, 16.84], [5.99, 1.41, 16.84], [5.99, 2.82, 18.84], [3.99, 4.23, 18.84], [4.03, 0.04, 20.82], [5.99, 1.48, 20.89], [6.03, 2.87, 22.95], [3.95, 4.14, 22.79], [3.88, 11.03, 25.04], [5.88, 1.34, 24.91], [5.98, 8.88, 7.35], [7.98, 10.0, 6.71], [3.99, 5.63, 8.78], [5.99, 7.05, 8.88], [5.99, 8.48, 10.88], [3.99, 9.9, 10.84], [3.99, 5.64, 12.85], [5.99, 7.06, 12.85], [5.99, 8.47, 14.85], [3.99, 9.88, 14.85], [3.99, 5.64, 16.84], [5.99, 7.06, 16.84], [5.99, 8.47, 18.84], [3.99, 9.88, 18.84], [3.99, 5.62, 20.8], [5.98, 7.03, 20.85], [5.98, 8.42, 22.87], [4.05, 9.94, 22.82], [3.96, 6.07, 24.14], [5.99, 7.04, 24.92], [2.4, 10.36, 46.21], [0.13, 9.15, 47.05], [6.8, 10.08, 44.69], [4.09, 9.18, 44.55], [2.76, 10.11, 42.41], [0.22, 9.08, 42.41], [6.74, 10.11, 40.23], [4.03, 9.21, 40.22], [2.76, 10.11, 38.03], [0.22, 9.08, 38.04], [6.74, 10.11, 35.85], [4.03, 9.21, 35.84], [2.76, 10.11, 33.66], [0.22, 9.08, 33.66], [6.8, 10.1, 31.41], [4.09, 9.2, 31.53], [2.86, 10.12, 29.36], [0.37, 8.97, 29.31], [7.14, 9.77, 26.9], [4.27, 9.54, 27.21], [5.06, 2.83, 46.21], [2.79, 1.62, 47.05], [1.47, 2.56, 44.69], [6.75, 1.65, 44.55], [5.42, 2.58, 42.41], [2.88, 1.56, 42.41], [1.42, 2.59, 40.23], [6.69, 1.68, 40.22], [5.42, 2.58, 38.03], [2.88, 1.56, 38.04], [1.42, 2.59, 35.85], [6.69, 1.68, 35.84], [5.42, 2.58, 33.66], [2.88, 1.56, 33.66], [1.38, 2.59, 31.5], [6.66, 1.7, 31.42], [5.28, 2.74, 29.31], [2.86, 1.54, 29.35], [1.29, 2.46, 27.24], [6.67, 1.41, 27.5], [7.72, 6.59, 46.21], [5.45, 5.38, 47.05], [4.14, 6.32, 44.69], [1.43, 5.41, 44.55], [0.1, 6.35, 42.41], [5.55, 5.32, 42.41], [4.08, 6.35, 40.23], [1.37, 5.45, 40.22], [0.1, 6.35, 38.03], [5.55, 5.32, 38.04], [4.08, 6.35, 35.85], [1.37, 5.45, 35.84], [0.1, 6.35, 33.66], [5.55, 5.32, 33.66], [4.1, 6.35, 31.45], [1.39, 5.42, 31.53], [0.11, 6.26, 29.35], [5.5, 5.43, 29.16], [3.73, 6.78, 27.28], [1.28, 5.25, 27.2]], "relaxed_positions_A": [[1.99, 3.24, 7.35], [3.99, 4.36, 6.71], [0.0, 11.28, 8.78], [2.0, 1.41, 8.88], [2.0, 2.83, 10.88], [0.0, 4.25, 10.84], [0.0, 0.0, 12.85], [2.0, 1.41, 12.85], [2.0, 2.82, 14.85], [0.0, 4.23, 14.85], [0.0, 0.0, 16.84], [2.0, 1.41, 16.84], [2.0, 2.82, 18.84], [0.0, 4.23, 18.84], [7.95, 0.06, 20.78], [2.0, 1.42, 20.84], [1.92, 2.73, 22.91], [0.03, 4.26, 22.95], [7.89, 11.03, 24.79], [1.9, 1.26, 24.89], [1.99, 8.88, 7.35], [3.99, 10.0, 6.71], [0.0, 5.63, 8.78], [2.0, 7.05, 8.88], [2.0, 8.48, 10.88], [0.0, 9.9, 10.84], [0.0, 5.64, 12.85], [2.0, 7.06, 12.85], [2.0, 8.47, 14.85], [0.0, 9.88, 14.85], [0.0, 5.64, 16.84], [2.0, 7.06, 16.84], [2.0, 8.47, 18.84], [0.0, 9.88, 18.84], [7.97, 5.61, 20.88], [1.99, 7.02, 20.77], [2.05, 8.62, 22.6], [7.95, 9.86, 22.68], [0.17, 5.84, 24.87], [2.06, 7.37, 24.63], [5.98, 3.24, 7.35], [7.98, 4.36, 6.71], [3.99, 11.28, 8.78], [5.99, 1.41, 8.88], [5.99, 2.83, 10.88], [3.99, 4.25, 10.84], [3.99, 0.0, 12.85], [5.99, 1.41, 12.85], [5.99, 2.82, 14.85], [3.99, 4.23, 14.85], [3.99, 0.0, 16.84], [5.99, 1.41, 16.84], [5.99, 2.82, 18.84], [3.99, 4.23, 18.84], [4.03, 0.05, 20.82], [6.0, 1.49, 20.89], [6.04, 2.87, 22.97], [3.95, 4.14, 22.8], [3.87, 11.04, 25.05], [5.88, 1.35, 24.95], [5.98, 8.88, 7.35], [7.98, 10.0, 6.71], [3.99, 5.63, 8.78], [5.99, 7.05, 8.88], [5.99, 8.48, 10.88], [3.99, 9.9, 10.84], [3.99, 5.64, 12.85], [5.99, 7.06, 12.85], [5.99, 8.47, 14.85], [3.99, 9.88, 14.85], [3.99, 5.64, 16.84], [5.99, 7.06, 16.84], [5.99, 8.47, 18.84], [3.99, 9.88, 18.84], [3.99, 5.62, 20.81], [5.98, 7.03, 20.85], [5.98, 8.42, 22.88], [4.06, 9.96, 22.82], [3.97, 6.07, 24.14], [6.01, 7.05, 24.93], [2.4, 10.36, 46.21], [0.12, 9.15, 47.05], [6.79, 10.09, 44.7], [4.08, 9.18, 44.55], [2.76, 10.12, 42.42], [0.22, 9.09, 42.42], [6.74, 10.12, 40.23], [4.03, 9.22, 40.23], [2.76, 10.12, 38.04], [0.22, 9.09, 38.04], [6.74, 10.12, 35.85], [4.03, 9.22, 35.85], [2.76, 10.12, 33.66], [0.22, 9.09, 33.67], [6.8, 10.1, 31.41], [4.1, 9.2, 31.54], [2.88, 10.11, 29.38], [0.37, 8.97, 29.32], [7.14, 9.75, 26.91], [4.26, 9.54, 27.2], [5.06, 2.83, 46.21], [2.79, 1.62, 47.05], [1.47, 2.56, 44.7], [6.74, 1.66, 44.55], [5.42, 2.59, 42.42], [2.88, 1.56, 42.42], [1.42, 2.59, 40.23], [6.69, 1.69, 40.23], [5.42, 2.59, 38.04], [2.88, 1.56, 38.04], [1.42, 2.59, 35.85], [6.69, 1.69, 35.85], [5.42, 2.59, 33.66], [2.88, 1.56, 33.67], [1.38, 2.59, 31.5], [6.65, 1.7, 31.41], [5.28, 2.76, 29.3], [2.88, 1.53, 29.36], [1.32, 2.46, 27.25], [6.69, 1.4, 27.51], [7.72, 6.6, 46.21], [5.45, 5.39, 47.05], [4.13, 6.33, 44.7], [1.42, 5.42, 44.55], [0.1, 6.35, 42.42], [5.54, 5.32, 42.42], [4.08, 6.36, 40.23], [1.37, 5.45, 40.23], [0.1, 6.35, 38.04], [5.54, 5.32, 38.04], [4.08, 6.36, 35.85], [1.37, 5.45, 35.85], [0.1, 6.35, 33.66], [5.54, 5.32, 33.67], [4.09, 6.35, 31.45], [1.38, 5.42, 31.53], [0.09, 6.27, 29.38], [5.48, 5.45, 29.14], [3.71, 6.78, 27.25], [1.25, 5.25, 27.21]], "largest_force_eV_per_A": 0.023}, "notes_on_the_results": {"warnings": ["r²SCAN inverts InGaSb₂'s bands, at least with spin–orbit coupling, so its shifts are those of its p and s levels at Γ, which were told apart once beforehand. Its edges are less sure for that."]}, "run_times": ["structure search with the learned potential PET-MAD and D3 (140 atoms): 300 s on 16 vCPUs (AMD EPYC).", "r²SCAN+rVV10 potentials and edges of a bulk crystal in our DFT code, 2 runs (2 to 4 atoms): 4 to 5 s each on 16 vCPUs (AMD EPYC, Intel Xeon).", "HSE06 band edges of a bulk crystal in our DFT code, 2 runs (2 to 4 atoms): 6 s each on 16 vCPUs (AMD EPYC).", "r²SCAN+rVV10 relaxation of a slab in our DFT code, 5 runs (60 to 140 atoms): 50 to 332 s each on 16 vCPUs (AMD EPYC, Intel Xeon).", "r²SCAN+rVV10 single point of a slab in our DFT code, 5 runs (60 to 140 atoms): 41 to 372 s each on 16 vCPUs (AMD EPYC, Intel Xeon)."]}